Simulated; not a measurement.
{"material": "I4/mmm TiH₂(112) on F-43m TiPtSn(110)", "family": "metals on semiconductors and insulators", "design": {"substrate": "TiPtSn", "film": "TiH2", "fit": 1}, "method": "One abrupt interface between two stoichiometric slabs in vacuum, at 0 K, with the film strained to the substrate. Indices are on the axes of each space group's standard setting. Each crystal was relaxed beforehand in r²SCAN+rVV10 in VASP. The learned potential PET-MAD ranked its faces and endings, and with D3 chose the arrangement, and but for magnetic metals and some other magnets set the film's thinning and inner displacements and each slab's far face, which DFT holds as they are. r²SCAN+rVV10 in our DFT code (PAW, 480 eV, dipole correction) relaxed up to 6 Å on each side of the interface, and the same atoms of each slab alone, for up to three pairs of endings. The values are those of the pair with the highest work of separation less the cost of its two cuts, which is the potential's less what the bare slabs gain in DFT. Band edges are those of the unstrained bulk crystals in HSE06, plus any spin–orbit shift from r²SCAN in VASP, lined up by the atoms' potentials in each slab's middle, and followed to the interface along any field there.", "check_against_measurements": {"summary": "The barriers were compared with published measurements on 249 pairs, whatever face was measured and with a pair's two barriers related by its measured gap, and were 0.45 eV off for electrons and 0.53 for holes (root mean square), with the largest misses on wide gaps. Their differences between two substrates under one metal beat predicting none, though for electrons only narrowly without the gaps of over 5 eV, but those between two metals on one substrate didn't: they were 0.44 eV off against 0.38, though 70% of those measured at 0.2 eV or more had the right sign. The works were compared with those of 62 pairs, mostly from liquid drops on ceramics or glass and then raised by 28% (the median by which the solid metals' calculated surface energies exceed their liquids' measured surface tensions), and were 0.76 J/m² too high on average, most of all on nitrides, SiC and diamond, and their differences were worse than predicting none (1.04 against 0.54 J/m²). The dipole is unchecked. Where two metals' barriers were calculated to differ by 0.65 eV or more, the measured difference was typically a third of that, so a ranking of metals is the calculation's, and may not hold in real contacts. The 25 electron barriers that were calculated at 0.6 eV or less, with 1.5 eV or more for holes, were 0.5 eV too low on average. About a fifth of the library was added after this comparison: most of its magnets, ordered alloys and semimetals, every crystal of over 24 atoms, and those with Pr, Nd or a noble gas. Eleven electron barriers with those metals, seven of them Cr's, were then 0.77 eV off, or 0.43 without Cr on BN, which was 2.2 eV too low. Three more were stopped unfinished.", "properties": {"electron barrier": {"bar": "missed, with an error in a change of substrate of 0.63 eV, against a bar of 0.40 and 1.31 for predicting no change", "least_change_taken_as_resolved": "0.65 eV"}, "hole barrier": {"bar": "missed, with an error in a change of substrate of 0.80 eV, against a bar of 0.40 and 1.71 for predicting no change", "least_change_taken_as_resolved": "0.8 eV"}}, "failed": {"a barrier's change between two metals on one substrate": "an error of 0.44 eV, against a bar of 0.40 and 0.38 for predicting no change", "work of separation": "an error in a change of 1.04 J/m², against a bar of 0.45 and 0.54 for predicting no change"}}, "known_limit": "Against measurements of liquid metals on crystals with a gap, this method's works of separation did worse than predicting no change. They are those of ideal, clean faces, and can be many times the measured ones, above all on diamond, SiC and nitrides. Our DFT code often warns that a k-mesh, which is shifted off Γ, lacks the crystal's symmetry. For 107 bulk crystals with that warning, the HSE06 gaps were within 0.1 eV of VASP's. Its effect on the slabs is untested.", "warnings": ["Nothing tests how far the two crystals would react in time, or whether this interface could be grown. Other faces, endings or oxygen contents can give very different values."], "caution": "Some of these results are doubtful; see the notes after them.", "substrate": {"formula": "TiPtSn", "space_group": "F-43m", "lattice_lengths_A": [6.178, 6.178, 6.178], "face": "(110)", "cells_in_the_ending": 1, "outer_planes_before_relaxing": "TiPtSn, TiPtSn at 2.2 Å", "on_the_relaxed_bare_face": "each element's outermost atom lies at a depth of 0.0 Å for Sn, 0.4 Å for Ti and 0.4 Å for Pt", "hse06_gap_eV": 1.21, "r2scan_rvv10_gap_without_spin_orbit_coupling_eV": 0.99, "spin_orbit_coupling_included": true, "bare_ionisation_energy_eV": 4.86, "bare_electron_affinity_eV": 3.65}, "film": {"formula": "TiH2", "space_group": "I4/mmm", "lattice_lengths_A": [3.194, 3.194, 4.168], "face": "(112)", "cells_in_the_ending": 1, "outer_planes_before_relaxing": "TiH₂, TiH₂ at 1.5 Å", "on_the_relaxed_bare_face": "each element's outermost atom lies at a depth of 0.0 Å for H and 0.4 Å for Ti", "note": "The lattice lengths are the unstrained crystal's, and the bare levels the strained film's.", "bare_work_function_eV": 3.19}, "fit": "2 cells of TiH₂(112) on 1 of TiPtSn(110), with [1-10] along [1-10], in 27.0 Å² and 75 atoms; the film is strained by +0.5% and −3.3% in the plane and +1.9% along its normal", "values": {"electron_barrier_eV": 0.87, "hole_barrier_eV": 0.33, "work_of_separation_J_per_m2": 2.53, "shortest_distance_across_A": 2.18, "interface_dipole_eV": -1.33}, "standard_errors": {}, "definitions": {"electron_barrier_eV": "The substrate's conduction edge less the Fermi level.", "hole_barrier_eV": "The Fermi level less the substrate's valence edge.", "work_of_separation_J_per_m2": "The energy to part the interface into two relaxed slabs, with the film still strained.", "shortest_distance_across_A": "The shortest distance between an atom of the substrate and one of the film.", "interface_dipole_eV": "How far joining raises the film's levels against the substrate's, from where a common vacuum level puts them."}, "search": ["the learned potential PET-MAD, with D3's dispersion, relaxed 32 placings, and has a work of separation of 2.69 J/m² for this one", "TiPtSn ends, before relaxing and in one cell of its face, in TiPtSn, TiPtSn at 2.2 Å", "TiH₂ ends, before relaxing and in one cell of its face, in TiH₂, TiH₂ at 1.5 Å"], "other_endings": [], "bonding": "shortest distance across 2.18 Å (H–Ti, the film's atom first); contacts within 1.17 times their covalent radii and 0.7 Å of both atoms' shortest: H–Ti 7.4 per nm² at 2.18 Å, Ti–Pt 7.4 per nm² at 2.54–3.02 Å, Ti–Sn 7.4 per nm² at 3.06 Å", "structure": {"cell_A": [[4.369, 0.0, 0.0], [0.0, 6.178, 0.0], [0.0, 0.0, 48.0]], "symbols": "Ti Pt Sn Ti Pt Sn Ti Pt Sn Ti Pt Sn Ti Pt Sn Ti Pt Sn Ti Pt Sn Ti Pt Sn Ti Pt Sn Ti Pt Sn Ti Pt Sn Ti H H Ti H H Ti H H Ti H H Ti H H Ti H H Ti H H Ti H H Ti H H Ti H H Ti H H Ti H H Ti H H Ti H H", "substrate_atoms": 33, "positions_from_the_learned_potential_A": [[0.0, 6.03, 7.59], [2.19, 4.55, 7.59], [0.0, 2.91, 7.23], [2.19, 3.08, 9.59], [4.37, 1.53, 9.63], [2.18, 0.02, 9.66], [0.0, 6.18, 11.82], [2.18, 4.63, 11.81], [4.37, 3.09, 11.8], [2.18, 3.09, 13.98], [4.37, 1.54, 13.98], [2.18, 0.0, 13.98], [0.0, 6.18, 16.16], [2.18, 4.63, 16.16], [0.0, 3.09, 16.16], [2.18, 3.09, 18.35], [0.0, 1.54, 18.35], [2.18, 0.0, 18.35], [0.0, 0.0, 20.53], [2.18, 4.63, 20.53], [0.0, 3.09, 20.53], [2.18, 3.09, 22.72], [0.0, 1.54, 22.72], [2.18, 0.0, 22.72], [4.37, 0.0, 24.89], [2.18, 4.64, 24.9], [4.37, 3.1, 24.89], [2.18, 3.08, 27.07], [4.36, 1.53, 27.06], [2.18, 0.03, 27.06], [4.37, 0.13, 29.4], [2.18, 4.69, 29.16], [4.36, 3.09, 29.23], [2.18, 2.62, 40.38], [3.25, 4.16, 40.77], [1.11, 4.16, 40.76], [4.36, 4.15, 39.19], [1.03, 2.61, 39.04], [3.32, 2.6, 39.04], [2.18, 2.55, 37.56], [3.28, 4.1, 37.59], [1.07, 4.1, 37.59], [4.36, 4.0, 36.03], [1.09, 2.46, 36.03], [3.26, 2.46, 36.03], [2.17, 2.37, 34.45], [3.24, 3.94, 34.51], [1.11, 3.94, 34.51], [4.36, 3.87, 32.98], [1.14, 2.36, 32.83], [3.21, 2.36, 32.83], [2.17, 2.42, 31.16], [3.23, 3.92, 31.55], [1.12, 3.93, 31.54], [2.18, 5.71, 40.38], [3.25, 1.07, 40.77], [1.11, 1.07, 40.76], [4.36, 1.06, 39.19], [1.03, 5.69, 39.04], [3.32, 5.69, 39.04], [2.18, 5.64, 37.56], [3.28, 1.01, 37.59], [1.07, 1.01, 37.59], [4.36, 0.92, 36.03], [1.09, 5.55, 36.03], [3.26, 5.55, 36.03], [2.17, 5.52, 34.51], [3.31, 0.86, 34.43], [1.04, 0.86, 34.43], [4.36, 0.86, 32.79], [1.02, 5.48, 33.03], [3.34, 5.48, 33.03], [2.18, 5.44, 31.6], [3.31, 0.75, 31.13], [1.03, 0.74, 31.12]], "relaxed_positions_A": [[0.0, 6.03, 7.59], [2.19, 4.55, 7.59], [0.0, 2.91, 7.23], [2.19, 3.08, 9.59], [4.37, 1.53, 9.63], [2.18, 0.02, 9.66], [0.0, 6.18, 11.82], [2.18, 4.63, 11.81], [4.37, 3.09, 11.8], [2.18, 3.09, 13.98], [4.37, 1.54, 13.98], [2.18, 0.0, 13.98], [0.0, 6.18, 16.16], [2.18, 4.63, 16.16], [0.0, 3.09, 16.16], [2.18, 3.09, 18.35], [0.0, 1.54, 18.35], [2.18, 0.0, 18.35], [0.0, 0.0, 20.53], [2.18, 4.63, 20.53], [0.0, 3.09, 20.53], [2.18, 3.09, 22.72], [0.0, 1.54, 22.72], [2.18, 0.0, 22.72], [4.37, -0.01, 24.89], [2.18, 4.62, 24.89], [4.37, 3.09, 24.89], [2.18, 3.05, 27.04], [4.37, 1.52, 27.05], [2.18, -0.01, 27.07], [4.36, 0.12, 29.39], [2.18, 4.66, 29.19], [4.36, 3.09, 29.22], [2.18, 2.68, 40.47], [3.25, 4.23, 40.85], [1.11, 4.23, 40.85], [4.36, 4.22, 39.27], [1.03, 2.67, 39.13], [3.33, 2.67, 39.13], [2.18, 2.62, 37.64], [3.29, 4.16, 37.67], [1.07, 4.16, 37.67], [4.36, 4.07, 36.12], [1.09, 2.53, 36.12], [3.26, 2.53, 36.12], [2.18, 2.42, 34.54], [3.26, 3.99, 34.57], [1.09, 3.99, 34.57], [4.36, 3.89, 33.02], [1.11, 2.37, 32.9], [3.24, 2.37, 32.9], [2.18, 2.46, 31.27], [3.27, 3.93, 31.55], [1.08, 3.93, 31.55], [2.18, 5.77, 40.47], [3.25, 1.14, 40.85], [1.11, 1.14, 40.85], [4.36, 1.13, 39.27], [1.03, 5.76, 39.13], [3.33, 5.76, 39.13], [2.18, 5.71, 37.64], [3.29, 1.07, 37.67], [1.07, 1.07, 37.67], [4.36, 0.98, 36.12], [1.09, 5.62, 36.12], [3.26, 5.62, 36.12], [2.18, 5.56, 34.58], [3.3, 0.9, 34.51], [1.05, 0.9, 34.51], [4.36, 0.85, 32.87], [1.04, 5.48, 33.07], [3.31, 5.48, 33.07], [2.18, 5.42, 31.61], [3.3, 0.76, 31.18], [1.06, 0.76, 31.18]], "largest_force_eV_per_A": 0.02}, "notes_on_the_results": {"warnings": ["Alone, the slab of TiPtSn has states deep in its gap, as a face that isn't fully reconstructed does. Its bare levels, the dipole and the work may therefore be far from a real surface's, and so may the line-up where the crystals hardly bond."]}, "run_times": ["structure search with the learned potential PET-MAD and D3 (75 atoms): 111 s on 16 vCPUs (Intel Xeon).", "r²SCAN+rVV10 potentials and edges of a bulk crystal in our DFT code (3 atoms): 5 s on 16 vCPUs (AMD EPYC).", "HSE06 band edges of a bulk crystal in our DFT code (3 atoms): 8 s on 16 vCPUs (AMD EPYC).", "r²SCAN+rVV10 relaxation of a slab in our DFT code, 3 runs (33 to 75 atoms): 42 to 187 s each on 16 vCPUs (Intel Xeon).", "r²SCAN+rVV10 single point of a slab in our DFT code, 3 runs (33 to 75 atoms): 33 to 311 s each on 16 vCPUs (Intel Xeon)."]}